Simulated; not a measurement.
{"reaction": "SiH4 + SiH2 → Si2H6", "what": "Insertion in the gas: SiH2 inserts into the Si–H bond.", "about": "One reaction of two uncharged molecules in the gas. The first is a precursor for atomic layer or chemical vapour deposition, a fragment of one or the product of its earlier exchanges, and the other a co-reactant, etchant, by-product or radical that it may meet. Such reactions run where doses overlap, and are only analogues of those on a surface. The reaction was listed by rule, so the same pair may react faster in another way, and its molecules may never have been made. Each is taken as a monomer, though some, such as BH3 and many of Al's, dimerise. Formulas show which atoms are joined, and no multiple bonds.", "method": {"program": "PySCF 2.15.1, in Gaussian basis sets with density fitting. Elements beyond Kr have scalar-relativistic core potentials, and lighter ones no relativity.", "search": "The learned potential OrbMol-v2 searched each molecule's shapes, conformers and spins. It sought the path from random guesses with the bonds half made, and by drawing the free molecules together, and followed each saddle down on both sides. Isomers of one complex are taken to interconvert freely.", "structures": "The lowest few forms of each molecule and the lowest path's saddles were relaxed in ωB97X-D3(BJ), in def2-TZVP with def2-SVP on C and H. So were that path's intermediates, and the reactants' complex and the deepest one where the potential binds them by over 34 kJ/mol, in one whole spin. That functional also gave the harmonic vibrations (by finite differences), the dipoles, the Mayer bond orders and the Hirshfeld charges, whose free atoms are spherical, spin-restricted Hartree–Fock ones.", "energies": "Single points on those structures in def2-TZVPD, with no counterpoise correction. ωB97M-V is the main method, and each molecule has the spin that is lowest in it. Open shells are unrestricted, and so is a singlet saddle, pair's complex or molecule with a partly filled d shell, where ωB97X-D3(BJ) finds that lower. Those states were tested for stability only in that functional, from which the others start. The d⁰ molecules of Cr, Ru and Os were tested too, unless a doubt says otherwise, but are taken as open shells only where all four functionals prefer that by 8 kJ/mol or more, since exact exchange favours it. Other singlet molecules are restricted and untested. r²SCAN has no exact exchange, and usually puts barriers too low. Spin–orbit coupling is left out, but for the levels of free O, OH and halogen atoms, which are from separate first-order PBE0 runs in our DFT code.", "CCSD(T)": "On restricted Hartree–Fock orbitals with a frozen core, in def2-TZVPP, plus MP2's change on going to def2-QZVPP. It isn't extrapolated to a complete basis. Transition metals' outer s and p shells, and the d shells of Ga to Br and In to I, are correlated in these valence bases with no counterpoise correction, which overbinds their saddles and complexes (by up to 26 kJ/mol, or 39%, in a few tests in MP2).", "thermal_terms": "Ideal gases at 1 bar, of rigid rotors with unscaled harmonic vibrations, each in one conformer. The entropy of modes under about 100 cm⁻¹ is damped by Grimme's formula. All the methods share these terms.", "rates": "Transition-state theory from the free reactants over each saddle, with Eckart's tunnelling. That is in series with their meeting, as hard spheres 5 Å across, and with the products' parting, by detailed balance with such a meeting (or for a single product, with its falling apart at kT/h). They're forward rates, in the limit of high pressure, with any complex in a steady state. An error of 10 kJ/mol changes one eightfold at 300 °C. The shared entropies' error can be tenfold too, and isn't in the spread."}, "known_errors": ["Against measurements on small molecules, ωB97M-V missed three of our five marks. Its reaction enthalpies are off by 7 kJ/mol on average (8%) in 27 cases with no transition metal, which passed, and by 20 (24%) in 14 with one, which missed. Its 16 rates of abstraction are off threefold on average, which passed. Its 12 other rates are off twentyfold, and their changes between like cases by 106%, which missed. The worst are its only two of transition metals: Ti(NMe2)4 with NH3 is ten million times too slow, for no known reason, and Fe(CO)4 with H2, which changes spin, 20,000 times too fast. Its 20 activation energies are off by 7 kJ/mol (42%), which missed. In that order CCSD(T), which lacks that Ti case, is off by 6%, 16%, elevenfold, eightfold and 21%. Four more cases have no calculated rate. Nearly all the rates are of silanes and germanes, and none is of Mo, W, Ru, Rh or Ir, nor of an exchange between centres, a silylation, an addition to an oxo or a transfer of O.", "In 47 random cases with a rate, most of them small, a separate search from other random starts gave one over ten times higher in 1 (2%), by 300,000 times, and over ten times lower in 2.", "DFT refines only the potential's lowest saddle for a stage, unless that fails. "], "molecules": {"SiH4": {"spin": "singlet", "reacting_bonds": ["Si–H 1.48 Å, order 0.96"], "charges_e": ["Si +0.29"], "dipole_D": 0.0, "symmetry_number": 12}, "SiH2": {"spin": "singlet", "dipole_D": 0.27, "symmetry_number": 2}, "Si2H6": {"spin": "singlet", "reacting_bonds": ["Si–Si 2.33 Å, order 0.95", "Si–H 1.49 Å, order 0.95"], "charges_e": ["Si +0.20", "Si +0.20"], "dipole_D": 0.0, "symmetry_number": 6}}, "the_parted_bond_in_the_product": "Si–H 3.17 Å, order 0.00", "reaction_enthalpy_at_298_K_kJ_mol": {"ωB97M-V": -217.9, "PW6B95-D3(BJ)": -232.4, "PBE0-D3(BJ)": -247.2, "r²SCAN-D4": -250.8, "CCSD(T)": -223.0, "range": "32.9 kJ/mol, 14% of their mean size", "signs": "agree"}, "of_which_zero_point_kJ_mol": 16.0, "reaction_entropy_at_298_K_J_mol_K": -139.1, "ωB97M-V_reaction_free_energy_at_1_bar_kJ_mol": {"100 °C": -165.9, "200 °C": -152.1, "300 °C": -138.4, "400 °C": -124.9}, "paths": [{"whole_spin": "singlet", "tries": 240, "path": "The lowest found. A lower one may exist.", "stages": [{"saddle_between": "the reactants' complex and an intermediate with both the old and the new bonds, by descents in DFT", "imaginary_mode_cm-1": "212i", "enthalpy_over_the_free_reactants_at_298_K_kJ_mol": {"ωB97M-V": -34.7, "PW6B95-D3(BJ)": -44.8, "PBE0-D3(BJ)": -51.4, "r²SCAN-D4": -51.6, "CCSD(T)": -28.5, "range": "23.1 kJ/mol, 55% of their mean size", "signs": "agree"}, "of_which_zero_point_kJ_mol": 13.0, "entropy_at_298_K_J_mol_K": -121.7, "parting": ["Si–H 1.53 Å, order 0.65"], "forming": ["Si–Si 2.81 Å, order 0.33", "Si–H 1.79 Å, order 0.29"], "charge_on_the_first_reactants_atoms_e": 0.15, "structure_Å": "Si 0.00 0.00 0.00; H -0.74 -0.90 0.90; H -0.87 1.09 -0.49; H 1.23 0.54 0.62; H 0.48 -0.66 -1.29; Si 0.15 -2.41 -1.43; H 1.31 -2.14 -2.38; H 1.06 -2.55 -0.21"}]}], "rates": {"°C": [100, 200, 300, 400], "log10_rate_constant_cm3_per_molecule_and_s": {"ωB97M-V": [-9.3, -9.3, -9.5, -9.7], "PW6B95-D3(BJ)": [-9.3, -9.2, -9.2, -9.3], "PBE0-D3(BJ)": [-9.3, -9.2, -9.2, -9.2], "r²SCAN-D4": [-9.3, -9.2, -9.2, -9.2], "CCSD(T)": [-9.4, -9.6, -9.9, -10.1], "range": [0.1, 0.4, 0.7, 0.9]}, "ωB97M-V_log10_chance_per_collision": [0.0, -0.1, -0.3, -0.6], "ωB97M-V_limited_at_300_°C_by": "a saddle", "ωB97M-V_tunnelling_factor_at_the_highest_saddle": [1.0, 1.0, 1.0, 1.0]}, "doubts": ["A single product has to lose its energy in collisions, so at a reactor's low pressure the rate can be far lower, or the product may fall apart in another way.", "Some of these results are doubtful; see the notes after them."], "notes_on_the_results": {"doubts": ["In DFT the singlet path stops at an intermediate, and the rest of the way wasn't followed, so a higher saddle may have been missed.", "Its highest saddle lies below the free reactants in electronic energy, where transition-state theory overstates the rate. No barrier was sought on the way into the complex before it."]}, "run_times": ["search over shapes, conformers and spins, with the learned potential OrbMol-v2, 3 runs (3 to 8 atoms): 13 to 16 s each on 4 vCPUs (Intel Xeon).", "ωB97X-D3(BJ) relaxations and vibrations, and single points in four functionals, in PySCF, 3 runs (3 to 8 atoms): 13 to 60 s each on 4 vCPUs (AMD EPYC).", "search for a reaction's path, with the learned potential OrbMol-v2, 2 runs (8 atoms): 189 to 240 s each on 16 vCPUs (AMD EPYC).", "ωB97X-D3(BJ) saddle search and vibrations, and single points in four functionals, in PySCF (8 atoms): 336 s on 4 vCPUs (AMD EPYC).", "ωB97X-D3(BJ) relaxation of a complex, its vibrations, and single points in four functionals, in PySCF (8 atoms): 229 s on 4 vCPUs (AMD EPYC).", "CCSD(T) in a triple-zeta basis, and MP2 in that and a quadruple-zeta one, in PySCF, 4 runs (3 to 8 atoms): 7 to 60 s each on 4 vCPUs (AMD EPYC)."]}